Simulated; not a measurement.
{"formula": "Cu5Ge2S7", "space_group": "Cc", "property": "plasma frequency and Fermi velocity", "method": {"name": "r²SCAN", "program": "The DFT code and BoltzTraP2 26.3.1", "known_error": "In our tests on 28 metals, its plasma frequencies missed the measured ones by 13% in the median and were mostly too high, most of all in the magnets Fe and FeSn, at 1.7 and 2.6 times the measured."}, "notes": ["BoltzTraP2 interpolated the bands from 300 irreducible k-points. The sums over the Fermi surface are at 300 K, without spin–orbit coupling. The plasma frequency is Drude's, unscreened. All electrons are taken to have one mean free path λ, which isn't calculated. Correlations that make electrons heavier are left out."], "caution": "The crystal's structure or ground state is in some doubt; see the notes after the results.", "values": {"plasma_frequency_eV": 1.49, "rms_fermi_velocity_1e5_m_per_s": 1.88, "resistivity_times_mean_free_path_1e-16_ohm_m2": 46.5, "lowest_plasma_frequency_eV": 1.37, "highest_plasma_frequency_eV": 1.58, "resistivity_times_mean_free_path_along_best_axis_1e-16_ohm_m2": 42.9, "resistivity_times_mean_free_path_along_worst_axis_1e-16_ohm_m2": 51.9}, "structure": {"cell": {"a": 16.496, "b": 6.392, "c": 9.621, "beta": 92.29}, "sites": [["Cu", "4a", 0, 0.155, 0], ["Cu", "4a", 0.0691, 0.3287, 0.3548], ["Cu", "4a", 0.2142, 0.3372, 0.0746], ["Cu", "4a", 0.2851, 0.1746, 0.4354], ["Cu", "4a", 0.4289, 0.1696, 0.1458], ["Ge", "4a", 0.1392, 0.169, 0.7092], ["Ge", "4a", 0.3579, 0.3385, 0.7781], ["S", "4a", 0.035, 0.3329, 0.8039], ["S", "4a", 0.1061, 0.1622, 0.1582], ["S", "4a", 0.1738, 0.3338, 0.5163], ["S", "4a", 0.2486, 0.1654, 0.8735], ["S", "4a", 0.3191, 0.3325, 0.2332], ["S", "4a", 0.3926, 0.1643, 0.588], ["S", "4a", 0.4585, 0.326, 0.9419]], "relaxed_in": "r²SCAN", "starting_structure": "a guess, made by putting other elements into another crystal's structure, and relaxing or resizing it with learned potentials"}, "ground_state": {"method": "r²SCAN", "program": "dft", "energy_above_hull_meV_per_atom": 9, "magnetic_order": "none"}, "notes_on_the_results": {"notes": ["The plasma frequency is 1.58 eV at 29° from [101], 1.51 along b and 1.37 along [10−1], with a root mean square of 1.49. On their own k-mesh, these sums have 0.43 states per eV and atom at the Fermi level.", "The resistivity times λ is 42.9 × 10⁻¹⁶ Ω m² at 17° from the normal to the ab plane, 45.6 along b and 51.9 at 17° from a, with a harmonic mean of 46.5.", "The remaining notes are on the crystal's structure and ground state.", "The crystal lies 9 meV per atom above another structure of this formula, one built by analogy with a form of Cu₅Sn₂S₇, in space group C2.", "The ground state's Fermi level lies about 0.3 eV below a gap of about 0.9 eV, with 2 holes between them for every 28 atoms."]}, "run_times": {"this_property": ["r²SCAN single point with band energies, 5 runs (28 atoms, 96 k-points): from 28 s (bands at 50 k-points) to 2.8 min (bands at 300 k-points) on 16 vCPUs (AMD EPYC), summing to 9.8 min.", "BoltzTraP2, band interpolation and Boltzmann transport, 3 runs (28 atoms, 8 bands): from 2 s (137 irreducible k-points) to 3 s (300 irreducible k-points) on 4 vCPUs (AMD EPYC), summing to 8 s.", "Together these used 2.6 vCPU-hours."]}}